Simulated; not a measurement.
{"reaction": "RuO(OH)2F2 + H2O → RuO(OH)3F + HF", "what": "Protolysis in the gas: the OH of H2O takes the place of F on Ru, and that leaves with its H.", "about": "One reaction of two uncharged molecules in the gas. The first is a precursor for atomic layer or chemical vapour deposition, a fragment of one or the product of its earlier exchanges, and the other a co-reactant, etchant, by-product or radical that it may meet. Such reactions run where doses overlap, and are only analogues of those on a surface. The reaction was listed by rule, so the same pair may react faster in another way, and its molecules may never have been made. Each is taken as a monomer, though some, such as BH3 and many of Al's, dimerise. Formulas show which atoms are joined, and no multiple bonds.", "method": {"program": "PySCF 2.15.1, in Gaussian basis sets with density fitting. Elements beyond Kr have scalar-relativistic core potentials, and lighter ones no relativity.", "search": "The learned potential OrbMol-v2 searched each molecule's shapes, conformers and spins. It sought the path from random guesses with the bonds half made, and by drawing the free molecules together, and followed each saddle down on both sides. Isomers of one complex are taken to interconvert freely.", "structures": "The lowest few forms of each molecule and the lowest path's saddles were relaxed in ωB97X-D3(BJ), in def2-TZVP with def2-SVP on C and H. So were that path's intermediates, and the reactants' complex and the deepest one where the potential binds them by over 34 kJ/mol, in one whole spin. That functional also gave the harmonic vibrations (by finite differences), the dipoles, the Mayer bond orders and the Hirshfeld charges, whose free atoms are spherical, spin-restricted Hartree–Fock ones.", "energies": "Single points on those structures in def2-TZVPD, with no counterpoise correction. ωB97M-V is the main method, and each molecule has the spin that is lowest in it. Open shells are unrestricted, and so is a singlet saddle, pair's complex or molecule with a partly filled d shell, where ωB97X-D3(BJ) finds that lower. Those states were tested for stability only in that functional, from which the others start. The d⁰ molecules of Cr, Ru and Os were tested too, unless a doubt says otherwise, but are taken as open shells only where all four functionals prefer that by 8 kJ/mol or more, since exact exchange favours it. Other singlet molecules are restricted and untested. r²SCAN has no exact exchange, and usually puts barriers too low. Spin–orbit coupling is left out, but for the levels of free O, OH and halogen atoms, which are from separate first-order PBE0 runs in our DFT code.", "CCSD(T)": "On restricted Hartree–Fock orbitals with a frozen core, in def2-TZVPP, plus MP2's change on going to def2-QZVPP. It isn't extrapolated to a complete basis. Transition metals' outer s and p shells, and the d shells of Ga to Br and In to I, are correlated in these valence bases with no counterpoise correction, which overbinds their saddles and complexes (by up to 26 kJ/mol, or 39%, in a few tests in MP2).", "thermal_terms": "Ideal gases at 1 bar, of rigid rotors with unscaled harmonic vibrations, each in one conformer. The entropy of modes under about 100 cm⁻¹ is damped by Grimme's formula. All the methods share these terms.", "rates": "Transition-state theory from the free reactants over each saddle, with Eckart's tunnelling. That is in series with their meeting, as hard spheres 5 Å across, and with the products' parting, by detailed balance with such a meeting (or for a single product, with its falling apart at kT/h). They're forward rates, in the limit of high pressure, with any complex in a steady state. An error of 10 kJ/mol changes one eightfold at 300 °C. The shared entropies' error can be tenfold too, and isn't in the spread."}, "known_errors": ["Against measurements on small molecules, ωB97M-V missed three of our five marks. Its reaction enthalpies are off by 7 kJ/mol on average (8%) in 27 cases with no transition metal, which passed, and by 20 (24%) in 14 with one, which missed. Its 16 rates of abstraction are off threefold on average, which passed. Its 12 other rates are off twentyfold, and their changes between like cases by 106%, which missed. The worst are its only two of transition metals: Ti(NMe2)4 with NH3 is ten million times too slow, for no known reason, and Fe(CO)4 with H2, which changes spin, 20,000 times too fast. Its 20 activation energies are off by 7 kJ/mol (42%), which missed. In that order CCSD(T), which lacks that Ti case, is off by 6%, 16%, elevenfold, eightfold and 21%. Four more cases have no calculated rate. Nearly all the rates are of silanes and germanes, and none is of Mo, W, Ru, Rh or Ir, nor of an exchange between centres, a silylation, an addition to an oxo or a transfer of O.", "In 47 random cases with a rate, most of them small, a separate search from other random starts gave one over ten times higher in 1 (2%), by 300,000 times, and over ten times lower in 2.", "DFT refines only the potential's lowest saddle for a stage, unless that fails. "], "molecules": {"RuO(OH)2F2": {"spin": "singlet", "reacting_bonds": ["Ru–F 1.87 Å, order 0.81"], "charges_e": ["Ru +0.94"], "dipole_D": 0.53, "symmetry_number": 2}, "H2O": {"spin": "singlet", "reacting_bonds": ["H–O 0.96 Å, order 1.00"], "dipole_D": 2.05, "symmetry_number": 2}, "RuO(OH)3F": {"spin": "singlet", "reacting_bonds": ["Ru–O 1.86 Å, order 0.96"], "charges_e": ["Ru +0.92"], "dipole_D": 2.19, "symmetry_number": 1}, "HF": {"spin": "singlet", "reacting_bonds": ["H–F 0.93 Å, order 0.97"], "dipole_D": 1.9, "symmetry_number": 1}}, "reaction_enthalpy_at_298_K_kJ_mol": {"ωB97M-V": -16.6, "PW6B95-D3(BJ)": -19.4, "PBE0-D3(BJ)": -21.7, "r²SCAN-D4": -17.8, "CCSD(T)": -26.0, "range": "9.4 kJ/mol, 46% of their mean size", "signs": "agree"}, "of_which_zero_point_kJ_mol": 1.4, "reaction_entropy_at_298_K_J_mol_K": -8.2, "ωB97M-V_reaction_free_energy_at_1_bar_kJ_mol": {"100 °C": -13.6, "200 °C": -12.9, "300 °C": -12.2, "400 °C": -11.7}, "paths": [{"whole_spin": "singlet", "tries": 312, "path": "The lowest found. A lower one may exist.", "stages": [{"saddle_between": "the reactants' complex and the products' complex, by descents in DFT", "imaginary_mode_cm-1": "588i", "enthalpy_over_the_free_reactants_at_298_K_kJ_mol": {"ωB97M-V": 19.9, "PW6B95-D3(BJ)": 21.5, "PBE0-D3(BJ)": 16.9, "r²SCAN-D4": 1.7, "CCSD(T)": 12.0, "range": "19.8 kJ/mol, 138% of their mean size", "signs": "too near zero to tell"}, "of_which_zero_point_kJ_mol": 2.1, "entropy_at_298_K_J_mol_K": -159.0, "parting": ["Ru–F 2.17 Å, order 0.45", "H–O 1.15 Å, order 0.56"], "forming": ["Ru–O 2.05 Å, order 0.64", "H–F 1.22 Å, order 0.41"], "charge_on_the_first_reactants_atoms_e": -0.07, "structure_Å": "Ru 0.00 0.00 0.00; F -1.76 -0.58 -0.38; F -0.58 1.27 -1.67; O -0.77 1.23 1.13; H -1.73 1.05 1.13; O 1.44 1.15 -0.06; H 1.31 1.86 0.59; O 0.53 -1.25 0.85; O 0.57 -0.64 -1.86; H 0.05 0.34 -2.14; H -0.04 -1.35 -2.14"}], "lowest_complexes_found": [{"what": "the products' complex", "enthalpy_over_the_free_reactants_at_298_K_kJ_mol": {"ωB97M-V": -49.4, "PW6B95-D3(BJ)": -50.1, "PBE0-D3(BJ)": -55.5, "r²SCAN-D4": -54.2, "range": "6.1 kJ/mol, 12% of their mean size", "signs": "agree"}, "entropy_at_298_K_J_mol_K": -137.5, "parting": ["Ru–F 3.64 Å, order 0.00", "H–O 2.69 Å, order 0.00"], "forming": ["Ru–O 1.85 Å, order 0.98", "H–F 0.95 Å, order 0.89"], "other_bonds_between_the_two": ["O–O 2.91 Å, order 0.13"], "charge_on_the_first_reactants_atoms_e": 0.03}, {"what": "the reactants' complex", "enthalpy_over_the_free_reactants_at_298_K_kJ_mol": {"ωB97M-V": -30.7, "PW6B95-D3(BJ)": -28.6, "PBE0-D3(BJ)": -31.7, "r²SCAN-D4": -32.4, "range": "3.8 kJ/mol, 12% of their mean size", "signs": "agree"}, "entropy_at_298_K_J_mol_K": -122.9, "parting": ["Ru–F 1.89 Å, order 0.75", "H–O 0.97 Å, order 0.97"], "forming": ["Ru–O 3.77 Å, order 0.00", "H–F 2.03 Å, order 0.03"], "other_bonds_between_the_two": ["H–O 1.74 Å, order 0.12"], "charge_on_the_first_reactants_atoms_e": -0.08}]}], "rates": {"°C": [100, 200, 300, 400], "log10_rate_constant_cm3_per_molecule_and_s": {"ωB97M-V": [-17.4, -16.7, -16.1, -15.7], "PW6B95-D3(BJ)": [-17.6, -16.8, -16.3, -15.9], "PBE0-D3(BJ)": [-17.0, -16.3, -15.9, -15.5], "r²SCAN-D4": [-14.8, -14.6, -14.5, -14.3], "CCSD(T)": [-16.3, -15.8, -15.4, -15.1], "range": [2.8, 2.2, 1.8, 1.6]}, "ωB97M-V_log10_chance_per_collision": [-8.1, -7.4, -7.0, -6.6], "ωB97M-V_limited_at_300_°C_by": "a saddle", "ωB97M-V_tunnelling_factor_at_the_highest_saddle": [1.3, 1.2, 1.1, 1.1]}, "run_times": ["search over shapes, conformers and spins, with the learned potential OrbMol-v2, 4 runs (2 to 9 atoms): 12 to 41 s each on 4 vCPUs (AMD EPYC, Intel Xeon).", "ωB97X-D3(BJ) relaxations and vibrations, and single points in four functionals, in PySCF (8 atoms): 6,241 s on 16 vCPUs (AMD EPYC).", "search for forms with the ligands in other places, with the learned potential OrbMol-v2 (8 atoms): 18 s on 4 vCPUs (Intel Xeon).", "ωB97X-D3(BJ) relaxations and vibrations, and single points in four functionals, in PySCF, 2 runs (2 to 3 atoms): 10 to 18 s each on 4 vCPUs (AMD EPYC).", "ωB97X-D3(BJ) relaxations and vibrations, and single points in four functionals, in PySCF (9 atoms): 851 s on 8 vCPUs (AMD EPYC).", "search for a reaction's path, with the learned potential OrbMol-v2, 2 runs (11 atoms): 328 to 484 s each on 16 vCPUs (AMD EPYC).", "ωB97X-D3(BJ) saddle search and vibrations, and single points in four functionals, in PySCF (11 atoms): 1,784 s on 8 vCPUs (AMD EPYC).", "ωB97X-D3(BJ) relaxation of a complex, its vibrations, and single points in four functionals, in PySCF, 2 runs (11 atoms): 861 to 2,861 s each on 8 vCPUs (AMD EPYC).", "CCSD(T) in a triple-zeta basis, and MP2 in that and a quadruple-zeta one, in PySCF, 3 runs (8 to 11 atoms): 516 to 1,701 s each on 16 vCPUs (AMD EPYC, Intel Xeon).", "CCSD(T) in a triple-zeta basis, and MP2 in that and a quadruple-zeta one, in PySCF, 2 runs (2 to 3 atoms): 4 to 5 s each on 4 vCPUs (AMD EPYC)."]}